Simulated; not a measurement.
{"material": "amorphous Si₇₂Mg₂₈ oxynitride with 34% N", "family": "silicate, aluminate and oxynitride glasses", "design": {"Al": 0, "Mg": 28, "Sr": 0, "La": 0, "Y": 0, "Sc": 0, "Ta": 0, "Ti": 0, "nitrogen": 34}, "nominal_atomic_percent": {"Si": 29.15, "Mg": 11.34, "O": 39.28, "N": 20.23}, "method": "One small cell of this glass, which a learned potential quenched from the melt. r²SCAN in the DFT code relaxed the atoms without spin, in a cell whose volume the potential had set, and HSE06 was run on the result. A gap lies between a cell's highest filled and lowest empty levels at Γ, so tail and defect states count. The formation energy is from the elements' crystals and O₂ and N₂ molecules, with no correction. The quench is many orders of magnitude faster than any real melt's, and the glass has no hydrogen or pores, so a deposited film may be denser or lighter. This composition may crystallise, unmix or lose nitrogen when it is really melted.", "check_against_measurements": "None of these values has been checked against measurements.", "atoms_in_the_cell": {"Mg": 9, "N": 16, "O": 31, "Si": 23}, "shows_crystalline_order": false, "formation_energy_ev_per_atom": -2.207, "r2scan_gap_ev": 3.28, "hse06_gap_ev": 4.184, "relaxation": {"converged": true, "steps": 5, "energy_change_ev": -0.146, "largest_force_left_ev_per_angstrom": 0.043}, "structure_from_the_learned_potential": {"cubic_cell_side_angstrom": 9.907, "positions_angstrom": {"Mg": [[1.674, 2.859, 0.893], [7.967, 9.706, 7.858], [2.289, 6.499, 4.801], [7.534, 5.349, 4.383], [7.764, 1.956, 4.926], [3.996, 7.362, 1.803], [4.307, 8.384, 8.498], [0.674, 5.907, 1.959], [6.962, 8.92, 3.226]], "N": [[5.397, 4.022, 9.289], [0.395, 6.445, 8.588], [9.508, 9.151, 9.133], [3.91, 5.956, 3.495], [3.24, 4.015, 1.413], [3.015, 5.247, 8.698], [7.542, 9.592, 1.232], [6.018, 9.151, 7.183], [0.45, 8.412, 6.443], [8.885, 4.493, 2.878], [5.247, 1.447, 0.949], [6.228, 6.685, 5.344], [7.455, 2.647, 0.892], [0.326, 9.505, 2.166], [8.574, 8.085, 4.215], [0.698, 2.283, 2.531]], "O": [[1.672, 4.557, 3.478], [1.061, 7.149, 3.501], [1.875, 4.973, 6.215], [3.695, 7.57, 5.59], [9.614, 4.368, 0.32], [6.672, 3.656, 4.94], [9.33, 5.84, 5.614], [2.848, 0.669, 2.362], [3.998, 8.965, 0.509], [4.081, 3.281, 4.006], [1.319, 0.784, 7.287], [5.19, 8.171, 3.273], [9.882, 3.336, 5.084], [2.235, 8.006, 8.5], [7.71, 5.275, 8.509], [6.339, 1.625, 8.322], [2.651, 2.884, 7.661], [9.762, 4.028, 7.606], [8.031, 7.626, 6.977], [5.306, 1.747, 5.891], [5.807, 6.786, 8.241], [7.203, 5.367, 0.967], [4.427, 4.247, 6.396], [4.898, 6.16, 0.474], [6.962, 1.109, 3.346], [3.889, 0.524, 7.771], [9.197, 7.436, 1.567], [2.164, 6.623, 0.904], [2.588, 1.344, 9.781], [1.191, 0.49, 4.58], [8.819, 0.755, 6.166]], "Si": [[0.453, 0.201, 6.018], [5.129, 3.286, 5.266], [2.545, 1.365, 8.113], [6.323, 5.566, 9.429], [4.802, 7.095, 4.481], [1.999, 6.503, 9.227], [9.778, 8.107, 3.031], [0.275, 4.536, 6.151], [9.278, 5.103, 8.75], [8.208, 4.14, 1.355], [9.092, 9.044, 0.871], [6.891, 1.165, 1.703], [0.546, 8.143, 8.175], [4.035, 4.763, 0.151], [6.049, 2.525, 9.735], [3.755, 0.576, 0.985], [1.275, 0.772, 2.933], [9.069, 7.527, 5.715], [0.298, 3.58, 3.454], [3.358, 4.44, 3.053], [5.417, 0.786, 7.204], [6.379, 7.496, 6.822], [3.068, 4.378, 7.243]]}}, "structure_relaxed_by_dft": {"cubic_cell_side_angstrom": 9.907, "positions_angstrom": {"Mg": [[1.702, 2.852, 0.918], [7.975, 9.713, 7.891], [2.292, 6.614, 4.844], [7.522, 5.34, 4.391], [7.69, 1.897, 4.93], [4.008, 7.377, 1.824], [4.315, 8.38, 8.505], [0.646, 5.929, 1.979], [6.944, 8.932, 3.229]], "N": [[5.396, 4.021, 9.301], [0.384, 6.436, 8.619], [9.527, 9.132, 9.133], [3.901, 5.972, 3.525], [3.268, 4.001, 1.436], [3.011, 5.222, 8.718], [7.526, 9.588, 1.193], [6.025, 9.14, 7.176], [0.477, 8.383, 6.436], [8.883, 4.505, 2.852], [5.237, 1.449, 0.929], [6.231, 6.673, 5.344], [7.445, 2.645, 0.876], [0.3, 9.516, 2.171], [8.578, 8.143, 4.235], [0.681, 2.278, 2.538]], "O": [[1.654, 4.583, 3.441], [1.059, 7.17, 3.507], [1.889, 4.997, 6.224], [3.732, 7.604, 5.625], [9.603, 4.368, 0.307], [6.661, 3.639, 4.927], [9.347, 5.851, 5.617], [2.835, 0.679, 2.329], [3.986, 8.963, 0.506], [4.068, 3.282, 4.025], [1.331, 0.767, 7.274], [5.184, 8.176, 3.289], [9.906, 3.361, 5.073], [2.25, 7.961, 8.499], [7.704, 5.257, 8.479], [6.355, 1.615, 8.312], [2.652, 2.872, 7.625], [9.753, 4.015, 7.593], [8.042, 7.644, 6.993], [5.328, 1.733, 5.883], [5.813, 6.801, 8.254], [7.202, 5.374, 0.941], [4.447, 4.253, 6.409], [4.902, 6.151, 0.484], [6.961, 1.105, 3.315], [3.906, 0.522, 7.787], [9.185, 7.448, 1.594], [2.15, 6.602, 0.912], [2.57, 1.347, 9.756], [1.182, 0.466, 4.568], [8.838, 0.75, 6.158]], "Si": [[0.461, 0.176, 6.002], [5.12, 3.279, 5.268], [2.558, 1.355, 8.096], [6.311, 5.566, 9.41], [4.804, 7.107, 4.499], [1.991, 6.478, 9.24], [9.774, 8.125, 3.047], [0.293, 4.547, 6.15], [9.269, 5.094, 8.742], [8.196, 4.138, 1.331], [9.08, 9.035, 0.867], [6.892, 1.16, 1.682], [0.56, 8.128, 8.175], [4.049, 4.756, 0.179], [6.039, 2.517, 9.725], [3.752, 0.574, 0.971], [1.265, 0.764, 2.921], [9.06, 7.54, 5.714], [0.302, 3.594, 3.44], [3.356, 4.461, 3.078], [5.427, 0.772, 7.2], [6.395, 7.481, 6.811], [3.084, 4.38, 7.25]]}}, "run_times": ["a learned potential's quench at 7 K/ps in LAMMPS, 4 melts to a run, 4 runs (398 to 403 atoms): 4,863 to 6,128 s each on 4 vCPUs (AMD EPYC).", "a learned potential's quench of 6 small cells in LAMMPS (79 atoms): 305 s on 4 vCPUs (AMD EPYC).", "r²SCAN relaxation, 6 runs (79 atoms): 28 to 68 s each on 16 vCPUs (AMD EPYC, Intel Xeon).", "r²SCAN single point, 6 runs (79 atoms): 6 to 17 s each on 16 vCPUs (AMD EPYC, Intel Xeon).", "HSE06 single point, 6 runs (79 atoms): 12 to 31 s each on 16 vCPUs (AMD EPYC, Intel Xeon)."]}